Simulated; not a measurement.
{"material": "P6₃/mmc Cd(10-10) on P2₁/m TiS₃(001)", "family": "metals on semiconductors and insulators", "design": {"substrate": "TiS3", "film": "Cd", "fit": 1}, "method": "One abrupt interface between two stoichiometric slabs in vacuum, at 0 K, with the film strained to the substrate. Indices are on the axes of each space group's standard setting. Each crystal was relaxed beforehand in r²SCAN+rVV10 in VASP. The learned potential PET-MAD ranked its faces and endings, and with D3 chose the arrangement, and but for magnetic metals and some other magnets set the film's thinning and inner displacements and each slab's far face, which DFT holds as they are. r²SCAN+rVV10 in our DFT code (PAW, 480 eV, dipole correction) relaxed up to 6 Å on each side of the interface, and the same atoms of each slab alone, for up to three pairs of endings. The values are those of the pair with the highest work of separation less the cost of its two cuts, which is the potential's less what the bare slabs gain in DFT. Band edges are those of the unstrained bulk crystals in HSE06, plus any spin–orbit shift from r²SCAN in VASP, lined up by the atoms' potentials in each slab's middle, and followed to the interface along any field there.", "check_against_measurements": {"summary": "The barriers were compared with published measurements on 249 pairs, whatever face was measured and with a pair's two barriers related by its measured gap, and were 0.45 eV off for electrons and 0.53 for holes (root mean square), with the largest misses on wide gaps. Their differences between two substrates under one metal beat predicting none, though for electrons only narrowly without the gaps of over 5 eV, but those between two metals on one substrate didn't: they were 0.44 eV off against 0.38, though 70% of those measured at 0.2 eV or more had the right sign. The works were compared with those of 62 pairs, mostly from liquid drops on ceramics or glass and then raised by 28% (the median by which the solid metals' calculated surface energies exceed their liquids' measured surface tensions), and were 0.76 J/m² too high on average, most of all on nitrides, SiC and diamond, and their differences were worse than predicting none (1.04 against 0.54 J/m²). The dipole is unchecked. Where two metals' barriers were calculated to differ by 0.65 eV or more, the measured difference was typically a third of that, so a ranking of metals is the calculation's, and may not hold in real contacts. The 25 electron barriers that were calculated at 0.6 eV or less, with 1.5 eV or more for holes, were 0.5 eV too low on average. About a fifth of the library was added after this comparison: most of its magnets, ordered alloys and semimetals, every crystal of over 24 atoms, and those with Pr, Nd or a noble gas. Eleven electron barriers with those metals, seven of them Cr's, were then 0.77 eV off, or 0.43 without Cr on BN, which was 2.2 eV too low. Three more were stopped unfinished.", "properties": {"electron barrier": {"bar": "missed, with an error in a change of substrate of 0.63 eV, against a bar of 0.40 and 1.31 for predicting no change", "least_change_taken_as_resolved": "0.65 eV"}, "hole barrier": {"bar": "missed, with an error in a change of substrate of 0.80 eV, against a bar of 0.40 and 1.71 for predicting no change", "least_change_taken_as_resolved": "0.8 eV"}}, "failed": {"a barrier's change between two metals on one substrate": "an error of 0.44 eV, against a bar of 0.40 and 0.38 for predicting no change", "work of separation": "an error in a change of 1.04 J/m², against a bar of 0.45 and 0.54 for predicting no change"}}, "known_limit": "Against measurements of liquid metals on crystals with a gap, this method's works of separation did worse than predicting no change. They are those of ideal, clean faces, and can be many times the measured ones, above all on diamond, SiC and nitrides.", "warnings": ["Nothing tests how far the two crystals would react in time, or whether this interface could be grown. Other faces, endings or oxygen contents can give very different values."], "caution": "Some of these results are doubtful; see the notes after them.", "substrate": {"formula": "TiS3", "space_group": "P2_1/m", "lattice_lengths_A": [4.988, 3.403, 8.81], "face": "(001)", "cells_in_the_ending": 1, "outer_planes_before_relaxing": "S₂, Ti at 1.5 Å, S at 2.4 Å", "on_the_relaxed_bare_face": "each element's outermost atom lies at a depth of 0.0 Å for S and 1.5 Å for Ti", "hse06_gap_eV": 1.09, "r2scan_rvv10_gap_without_spin_orbit_coupling_eV": 0.49, "spin_orbit_coupling_included": false, "bare_ionisation_energy_eV": 5.85, "bare_electron_affinity_eV": 4.76}, "film": {"formula": "Cd", "space_group": "P6_3/mmc", "lattice_lengths_A": [2.981, 2.981, 5.549], "face": "(10-10)", "cells_in_the_ending": 1, "outer_planes_before_relaxing": "Cd, Cd at 0.9 Å, Cd at 2.6 Å", "note": "The lattice lengths are the unstrained crystal's, and the bare levels the strained film's.", "bare_work_function_eV": 4.06}, "fit": "5 cells of Cd(10-10) on 5 of TiS₃(001), with [2-423] along [120], in 84.9 Å² and 170 atoms; the film is strained by +4.0% and −1.3% in the plane and −1.7% along its normal", "values": {"electron_barrier_eV": 0.2, "hole_barrier_eV": 0.89, "work_of_separation_J_per_m2": 0.52, "shortest_distance_across_A": 3.0, "interface_dipole_eV": -0.9}, "standard_errors": {"electron_barrier_eV": 0.2, "hole_barrier_eV": 0.2, "interface_dipole_eV": 0.2}, "definitions": {"electron_barrier_eV": "The substrate's conduction edge less the Fermi level.", "hole_barrier_eV": "The Fermi level less the substrate's valence edge.", "work_of_separation_J_per_m2": "The energy to part the interface into two relaxed slabs, with the film still strained.", "shortest_distance_across_A": "The shortest distance between an atom of the substrate and one of the film.", "interface_dipole_eV": "How far joining raises the film's levels against the substrate's, from where a common vacuum level puts them.", "standard_errors": "Rough allowances for tied endings, a field in a slab, charge in r²SCAN's bands or a semimetal's gap on the k-mesh. They aren't statistical, and leave out the method's own error."}, "search": ["the learned potential PET-MAD, with D3's dispersion, relaxed 32 placings, and has a work of separation of 0.57 J/m² for this one", "TiS₃ ends, before relaxing and in one cell of its face, in S₂, Ti at 1.5 Å, S at 2.4 Å", "Cd ends, before relaxing and in one cell of its face, in Cd, Cd at 0.9 Å, Cd at 2.6 Å"], "other_endings": [], "bonding": "shortest distance across 3.00 Å (Cd–S, the film's atom first); contacts within 1.17 times their covalent radii and 0.7 Å of both atoms' shortest: none", "structure": {"cell_A": [[-6.806, 4.988, 0.0], [-3.403, -9.976, 0.0], [0.0, 0.0, 50.4]], "symbols": "S S Ti S S Ti S S S S Ti S S Ti S S S S Ti S S Ti S S S S Ti S S Ti S S S S Ti S S Ti S S S S Ti S S Ti S S S S Ti S S Ti S S S S Ti S S Ti S S S S Ti S S Ti S S S S Ti S S Ti S S S S Ti S S Ti S S S S Ti S S Ti S S S S Ti S S Ti S S S S Ti S S Ti S S S S Ti S S Ti S S Cd Cd Cd Cd Cd Cd Cd Cd Cd Cd Cd Cd Cd Cd Cd Cd Cd Cd Cd Cd Cd Cd Cd Cd Cd Cd Cd Cd Cd Cd Cd Cd Cd Cd Cd Cd Cd Cd Cd Cd Cd Cd Cd Cd Cd Cd Cd Cd Cd Cd", "substrate_atoms": 120, "positions_from_the_learned_potential_A": [[-5.95, -0.11, 6.76], [-5.96, -3.07, 6.77], [-4.25, -4.08, 8.26], [-4.25, -1.59, 9.16], [-5.95, -4.09, 10.03], [-5.96, -1.59, 10.92], [-4.25, -2.62, 12.41], [-4.25, -0.59, 12.44], [-5.96, -3.96, 15.47], [-5.96, -1.93, 15.5], [-4.25, -2.95, 16.99], [-4.25, -0.46, 17.89], [-5.96, -2.95, 18.76], [-5.96, -0.46, 19.66], [-4.25, -1.48, 21.15], [-4.25, -4.44, 21.18], [-5.96, -2.82, 24.21], [-5.96, -0.79, 24.24], [-4.25, -1.82, 25.73], [-4.25, -4.31, 26.62], [-5.95, -1.82, 27.5], [-5.95, -4.32, 28.38], [-4.21, -0.35, 29.9], [-4.23, -3.32, 29.9], [-9.35, -5.1, 6.76], [-5.96, 1.92, 6.77], [-4.25, 0.9, 8.26], [-7.66, -6.58, 9.16], [-5.95, 0.9, 10.03], [-5.96, 3.39, 10.92], [-4.25, 2.37, 12.41], [-7.66, -5.58, 12.44], [-5.96, 1.03, 15.47], [-5.96, 3.06, 15.5], [-4.25, 2.03, 16.99], [-7.66, -5.44, 17.89], [-5.96, 2.03, 18.76], [-9.36, -5.44, 19.66], [-7.66, -6.47, 21.15], [-4.25, 0.55, 21.18], [-5.96, 2.17, 24.21], [-5.96, 4.2, 24.24], [-7.66, -6.8, 25.73], [-4.25, 0.68, 26.62], [-5.94, 3.17, 27.48], [-5.94, 0.66, 28.36], [-7.69, -5.31, 29.88], [-4.3, 1.69, 29.91], [-2.55, -0.11, 6.76], [-2.56, -3.07, 6.77], [-7.66, 0.9, 8.26], [-0.85, -1.59, 9.16], [-2.55, -4.09, 10.03], [-2.55, -1.59, 10.92], [-7.66, 2.37, 12.41], [-0.85, -0.59, 12.44], [-2.55, -3.96, 15.47], [-2.55, -1.93, 15.5], [-7.66, 2.03, 16.99], [-0.85, -0.46, 17.89], [-2.55, -2.95, 18.76], [-2.55, -0.46, 19.66], [-0.85, -1.48, 21.15], [-7.66, 0.55, 21.18], [-2.55, -2.82, 24.21], [-2.55, -0.79, 24.24], [-0.85, -1.82, 25.73], [-7.66, 0.67, 26.62], [-2.56, -1.82, 27.49], [-2.57, -4.34, 28.37], [-0.83, -0.38, 29.78], [-7.68, 1.73, 29.79], [-5.95, -5.1, 6.76], [-5.96, -8.06, 6.77], [-4.25, -9.07, 8.26], [-4.25, -6.58, 9.16], [-2.55, 0.9, 10.03], [-5.96, -6.58, 10.92], [-4.25, -7.61, 12.41], [-4.25, -5.58, 12.44], [-2.55, 1.03, 15.47], [-5.96, -6.92, 15.5], [-4.25, -7.94, 16.99], [-4.25, -5.44, 17.89], [-5.96, -7.94, 18.76], [-5.96, -5.44, 19.66], [-4.25, -6.47, 21.15], [-0.85, 0.55, 21.18], [-5.96, -7.81, 24.21], [-5.96, -5.78, 24.24], [-4.25, -6.8, 25.73], [-4.25, -9.29, 26.62], [-5.95, -6.81, 27.5], [-2.56, 0.69, 28.37], [-4.31, -5.35, 29.95], [-4.27, -8.33, 30.01], [-2.55, -5.1, 6.76], [-9.36, -3.07, 6.77], [-7.66, -4.08, 8.26], [-7.66, -1.59, 9.16], [-9.36, -4.09, 10.03], [-2.55, -6.58, 10.92], [-7.66, -2.62, 12.41], [-7.66, -0.59, 12.44], [-9.36, -3.96, 15.47], [-2.55, -6.92, 15.5], [-7.66, -2.95, 16.99], [-7.66, -0.46, 17.89], [-9.36, -2.95, 18.76], [-2.55, -5.44, 19.66], [-7.66, -1.48, 21.15], [-7.66, -4.44, 21.18], [-9.36, -2.82, 24.21], [-2.55, -5.78, 24.24], [-7.66, -1.82, 25.73], [-7.65, -4.31, 26.62], [-2.55, -6.81, 27.51], [-9.34, -4.28, 28.36], [-7.61, -0.3, 29.98], [-7.6, -3.27, 29.9], [-8.64, -1.74, 43.64], [-6.25, 0.25, 43.14], [-2.16, -5.23, 41.05], [-6.58, 1.76, 40.37], [-8.63, -1.73, 38.56], [-6.25, 0.27, 37.69], [-2.1, -5.26, 35.96], [-6.65, 1.79, 35.13], [-2.44, -6.82, 33.33], [-6.95, 0.04, 32.74], [-2.52, -3.74, 43.64], [-6.94, 3.25, 43.14], [-2.84, -2.23, 41.05], [-0.46, -0.23, 40.37], [-2.5, -3.72, 38.56], [-6.93, 3.26, 37.69], [-2.86, -2.24, 35.96], [-0.7, -0.25, 35.16], [-2.9, -3.77, 33.29], [-0.77, -1.79, 32.52], [-7.96, -4.73, 43.64], [-5.57, -2.74, 43.14], [-8.29, -3.23, 41.05], [-5.9, -1.23, 40.37], [-7.95, -4.72, 38.56], [-5.57, -2.73, 37.69], [-8.27, -3.26, 35.92], [-5.78, -1.23, 35.15], [-8.62, -4.89, 33.27], [-6.44, -2.89, 32.71], [-3.88, 2.25, 43.64], [-4.89, -5.73, 43.14], [-7.61, -6.22, 41.05], [-5.22, -4.22, 40.37], [-3.86, 2.26, 38.56], [-4.89, -5.72, 37.69], [-7.66, -6.23, 35.89], [-5.22, -4.22, 35.16], [-4.52, 2.12, 32.97], [-5.7, -5.75, 32.65], [-3.2, -0.74, 43.64], [-4.21, -8.73, 43.14], [-3.52, 0.76, 41.05], [-4.54, -7.22, 40.37], [-3.18, -0.73, 38.56], [-4.2, -8.71, 37.69], [-3.59, 0.78, 35.87], [-4.71, -7.2, 35.22], [-3.66, -0.86, 32.96], [-4.99, -8.66, 32.72]], "relaxed_positions_A": [[-5.95, -0.11, 6.76], [-5.96, -3.07, 6.77], [-4.25, -4.08, 8.26], [-4.25, -1.59, 9.16], [-5.95, -4.09, 10.03], [-5.96, -1.59, 10.92], [-4.25, -2.62, 12.41], [-4.25, -0.59, 12.44], [-5.96, -3.96, 15.47], [-5.96, -1.93, 15.5], [-4.25, -2.95, 16.99], [-4.25, -0.46, 17.89], [-5.96, -2.95, 18.76], [-5.96, -0.46, 19.66], [-4.25, -1.48, 21.15], [-4.25, -4.44, 21.18], [-5.96, -2.82, 24.21], [-5.96, -0.79, 24.24], [-4.25, -1.82, 25.73], [-4.25, -4.31, 26.62], [-5.95, -1.82, 27.5], [-5.96, -4.32, 28.38], [-4.23, -0.34, 29.9], [-4.25, -3.31, 29.91], [-9.35, -5.1, 6.76], [-5.96, 1.92, 6.77], [-4.25, 0.9, 8.26], [-7.66, -6.58, 9.16], [-5.95, 0.9, 10.03], [-5.96, 3.39, 10.92], [-4.25, 2.37, 12.41], [-7.66, -5.58, 12.44], [-5.96, 1.03, 15.47], [-5.96, 3.06, 15.5], [-4.25, 2.03, 16.99], [-7.66, -5.44, 17.89], [-5.96, 2.03, 18.76], [-9.36, -5.44, 19.66], [-7.66, -6.47, 21.15], [-4.25, 0.55, 21.18], [-5.96, 2.17, 24.21], [-5.96, 4.2, 24.24], [-7.66, -6.8, 25.73], [-4.25, 0.68, 26.62], [-5.95, 3.17, 27.5], [-5.96, 0.67, 28.36], [-7.68, -5.31, 29.9], [-4.29, 1.7, 29.9], [-2.55, -0.11, 6.76], [-2.56, -3.07, 6.77], [-7.66, 0.9, 8.26], [-0.85, -1.59, 9.16], [-2.55, -4.09, 10.03], [-2.55, -1.59, 10.92], [-7.66, 2.37, 12.41], [-0.85, -0.59, 12.44], [-2.55, -3.96, 15.47], [-2.55, -1.93, 15.5], [-7.66, 2.03, 16.99], [-0.85, -0.46, 17.89], [-2.55, -2.95, 18.76], [-2.55, -0.46, 19.66], [-0.85, -1.48, 21.15], [-7.66, 0.55, 21.18], [-2.55, -2.82, 24.21], [-2.55, -0.79, 24.24], [-0.85, -1.82, 25.73], [-7.66, 0.68, 26.62], [-2.56, -1.82, 27.5], [-2.56, -4.33, 28.39], [-0.83, -0.37, 29.83], [-7.67, 1.72, 29.84], [-5.95, -5.1, 6.76], [-5.96, -8.06, 6.77], [-4.25, -9.07, 8.26], [-4.25, -6.58, 9.16], [-2.55, 0.9, 10.03], [-5.96, -6.58, 10.92], [-4.25, -7.61, 12.41], [-4.25, -5.58, 12.44], [-2.55, 1.03, 15.47], [-5.96, -6.92, 15.5], [-4.25, -7.94, 16.99], [-4.25, -5.44, 17.89], [-5.96, -7.94, 18.76], [-5.96, -5.44, 19.66], [-4.25, -6.47, 21.15], [-0.85, 0.55, 21.18], [-5.96, -7.81, 24.21], [-5.96, -5.78, 24.24], [-4.25, -6.8, 25.73], [-4.25, -9.29, 26.62], [-5.96, -6.81, 27.51], [-2.55, 0.69, 28.38], [-4.3, -5.35, 29.93], [-4.27, -8.31, 29.98], [-2.55, -5.1, 6.76], [-9.36, -3.07, 6.77], [-7.66, -4.08, 8.26], [-7.66, -1.59, 9.16], [-9.36, -4.09, 10.03], [-2.55, -6.58, 10.92], [-7.66, -2.62, 12.41], [-7.66, -0.59, 12.44], [-9.36, -3.96, 15.47], [-2.55, -6.92, 15.5], [-7.66, -2.95, 16.99], [-7.66, -0.46, 17.89], [-9.36, -2.95, 18.76], [-2.55, -5.44, 19.66], [-7.66, -1.48, 21.15], [-7.66, -4.44, 21.18], [-9.36, -2.82, 24.21], [-2.55, -5.78, 24.24], [-7.66, -1.82, 25.73], [-7.66, -4.31, 26.61], [-2.55, -6.8, 27.51], [-9.35, -4.29, 28.37], [-7.62, -0.32, 29.95], [-7.62, -3.27, 29.89], [-9.03, -1.8, 43.75], [-6.64, 0.19, 43.26], [-2.55, -5.29, 41.16], [-6.97, 1.7, 40.49], [-9.01, -1.79, 38.68], [-6.63, 0.2, 37.81], [-2.21, -5.23, 35.96], [-6.54, 1.79, 35.31], [-2.39, -6.84, 33.18], [-6.92, 0.08, 32.84], [-2.9, -3.8, 43.75], [-7.32, 3.18, 43.26], [-3.23, -2.3, 41.16], [-0.85, -0.3, 40.49], [-2.89, -3.79, 38.68], [-7.31, 3.2, 37.81], [-2.92, -2.2, 35.95], [-0.52, -0.23, 35.31], [-2.98, -3.8, 33.17], [-0.78, -1.8, 32.68], [-8.35, -4.79, 43.75], [-5.96, -2.8, 43.26], [-8.67, -3.29, 41.16], [-6.29, -1.29, 40.49], [-8.33, -4.78, 38.68], [-5.95, -2.79, 37.81], [-8.37, -3.26, 35.95], [-5.78, -1.21, 35.34], [-8.56, -4.86, 33.13], [-6.29, -2.87, 32.85], [-4.26, 2.19, 43.75], [-5.28, -5.79, 43.26], [-7.99, -6.29, 41.16], [-5.61, -4.29, 40.49], [-4.25, 2.2, 38.68], [-5.27, -5.78, 37.81], [-7.72, -6.22, 35.94], [-5.12, -4.2, 35.36], [-4.51, 2.16, 32.88], [-5.62, -5.79, 32.84], [-3.58, -0.8, 43.75], [-4.6, -8.79, 43.26], [-3.91, 0.7, 41.16], [-4.93, -7.28, 40.49], [-3.57, -0.79, 38.68], [-4.59, -8.77, 37.81], [-3.62, 0.81, 35.92], [-4.48, -7.18, 35.36], [-3.75, -0.86, 32.88], [-5.0, -8.73, 32.86]], "largest_force_eV_per_A": 0.029}, "notes_on_the_results": {"warnings": ["The Fermi level has reached r²SCAN's own conduction band, whose carriers hold it back, so the barriers are less sure. The edges are read just behind the relaxed atoms."]}, "run_times": ["structure search with the learned potential PET-MAD and D3 (170 atoms): 208 s on 16 vCPUs (Intel Xeon).", "r²SCAN+rVV10 potentials and edges of a bulk crystal in our DFT code (8 atoms): 4 s on 16 vCPUs (AMD EPYC).", "HSE06 band edges of a bulk crystal in our DFT code (8 atoms): 6 s on 16 vCPUs (AMD EPYC).", "r²SCAN+rVV10 relaxation of a slab in our DFT code, 3 runs (50 to 170 atoms): 139 to 561 s each on 16 vCPUs (AMD EPYC, Intel Xeon).", "r²SCAN+rVV10 single point of a slab in our DFT code (170 atoms): 278 s on 60 vCPUs (Intel Xeon).", "r²SCAN+rVV10 single point of a slab in our DFT code, 2 runs (50 to 120 atoms): 85 to 134 s each on 16 vCPUs (Intel Xeon)."]}